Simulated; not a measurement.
{"series": "Thermal ALD from Ni(tmeda)Cl2 and SiH3N(CH3)2", "what_changes": "the film or its face", "about": "These values are gathered from the members' own records, and the series may have further members that aren't given here. A pair of members is compared in the methods that have both. The methods disagree on it if two put it in opposite orders, each by more than any stated margin, and it's otherwise too close to tell if one is within that margin. Signs are counted likewise. A percentage is null where the mean size is within the margin. Agreement between methods doesn't show that they're right.", "quantities": [{"quantity": "the lowest temperature at which the film grows, limited or not, in K", "methods_and_checks": ["Our own mean-field simulations of thermal ALD on one face of the film, every 25 °C from 50 to 650 °C, with rate constants from plane-wave DFT: rev-vdW-DF2's structures and vibrations, and each functional's single points. Doses are 10 Pa of the precursor for 2 s and 100 Pa of each co-reactant for 10 s. optB88-vdW is close kin to rev-vdW-DF2, and RPBE has no dispersion, which can give a molecule a false barrier to landing. The model has only the film's own surface and buries free carbon only where a quantity says so, so it can miss the decomposition that ends a real window. It assumes that by-products never return, so that an uphill cycle can run, that a dose of Si or B limits itself, and that just one layer of a compound film can react in a cycle, and mixes freely. It also assumes that H and a co-reactant's own species don't crowd the precursor's, though in DFT's layers they do. Many windows rest on that, so a note gives rev-vdW-DF2's value with shared crowding where it differs. Each cycle has its own list of steps, whose choice can change a carbon-bearing precursor's growth hundreds of times, and decide whether there is any. A full layer can jam, since a step's products need their whole size in it, which can give a false lack of growth. Growth can be very sensitive to those sizes: making one residue 7% smaller cut one cycle's a hundredfold, and giving fragments that differ only in H their own sizes, in place of one, moved some onsets by over 200 K, in several functionals alike. Growth counts as the film's where it's near its composition, the precursor doesn't go on depositing with its residues, and no one foreign solid stays favoured, with over one atom a nm² of its foreign elements on the face, through all the doses (in unlimited growth, the precursor's) of the last cycle, or of most of the last ones where they swing. One usually is after some dose, so a real film may be impure. Growth doesn't count as self-limited where a longer dose of the precursor, or of a co-reactant with Al or Zn, was found to raise the deposit steeply, to several layers. All four functionals put every checked deposition from a halide, a carbonyl or RuO4 too far uphill, by about half of its enthalpy's mean size, so a lack of growth, or etching, may be false even where they agree. This model missed our pass mark against published processes (70% of each outcome right, and temperatures within 50 K, better than guessing their median and 75% in order). So did an earlier version, whose cases guided its changes. It ran at its own doses, on flat faces, and is fitted to no case, but wasn't built blind to any. Growth counted, self-limited or not, at any temperature that the paper tried, unless one foreign solid stayed favoured. The figures are rev-vdW-DF2's. Its new cases are too few for a pass. Of 6 processes that grew the metal, it grew it in 3, but all of those are just old cases with one more dose. In 6 that grew an oxide or a nitride, it grew no metal, but nothing else either. For 7 precursors, its temperatures of decomposition were a mean 219 K from the published ones (42% of the absolute temperature; +162 K with its sign), or 120 K (23%; +40 K) if their carbon can become graphite, against 85 K for guessing their median. Many of the published ones are only upper bounds, and one is disputed. On the old cases, which are no test of the changes, it grew the metal in 19 of the 24 that did (RPBE in 4, and rev-vdW-DF2 in 2 if every adsorbate crowds every other), and wrongly in 3 of the 11 that didn't. It was off by 78 K (16%; +58 K) in 18 lowest reported temperatures of growth, against 47 K for guessing, and by 267 K (50%; +255 K) in 8 of decomposition, or 126 K (24%; +37 K) with graphite, against 86 K. Temperatures outside 50 to 650 °C count as those ends, and without graphite 9 of the 15 precursors didn't decompose below 650 °C. Most of the processes that grew the metal burn the ligands of Ru, Rh or Ir, and none confirms the model's growth from a chloride, or of a silicide or an aluminide. The model also missed our pass mark on published processes for Co, Cu, Ni, Pt, W and four nitrides, with no silicide or aluminide among them. They were listed beforehand, but the model was then changed after runs on closely related cycles, and a few weren't calculated. In rev-vdW-DF2 it grew the metal in 13 of 15 that did (7 if every adsorbate crowds every other, and 4 in RPBE), though two of those were only a Cu precursor's own decomposition. The count stayed at 13 until more of nitrogen's steps were added, which made it 14, but that came after these results had been seen, so the gain is no test. It grew the metal in just 2 of 12 more that had been set aside as poorer tests. It grew a conducting nitride in 2 of 10 that did, and only from 450 °C. Of 28 that gave an oxide, another nitride or nothing, it wrongly grew the conductor in 11 (4 with that crowding), and nothing in 14. With O₂ or O₃ as the only co-reactant, all 12 processes of Co, Cu, Ni and W really gave oxides, but it gave the metal in 7. It was off by a mean 122 K (23% of the absolute temperature; +89 K with its sign) in 11 lowest reported temperatures of growth, most of all on the nitrides, against 79 K for guessing their median. In 11 temperatures of decomposition, many only bounds and none on Cu or Ni, it was off by 264 K (51%; +264 K), or 135 K (26%; +84 K) with graphite, against 66 K. Those figures count as 650 °C the 2 that didn't grow below that, and the 7 that didn't decompose (1 with graphite)."], "members": [{"member": "NiSi(010)", "note": "None up to 923 K in rev-vdW-DF2, r²SCAN+rVV10 and optB88-vdW. Any metal from the precursor by itself grows at this compound face's rates, though it would soon cover the face, so such growth may be false. The precursor's carbon has no sink in the model's main runs, so any that stays shuts the face, and limits the growth by assumption. A lack of deposition by the precursor alone, or a window's upper end, is therefore no sign that it's stable. Only bare C atoms and chains become graphite, so any other fragments can jam the face, and delay that by over 100 K. Each functional takes free Ni(tmeda)Cl2 at its own lowest spin, with 0 unpaired electrons in rev-vdW-DF2, but 2 in r²SCAN+rVV10 and 2 in RPBE. On the face they all began from rev-vdW-DF2's spin, so one that favours another may bind it too weakly, by up to several tenths of an eV. At 75 °C in rev-vdW-DF2 the cycles don't settle, but swing, and their mean is given. Such swings need the model's uniform layer, and may not be real. In rev-vdW-DF2 at 75 to 400 °C a dose converts or removes nearly all of the main solid in the one layer within reach, so with a deeper reach it might go on. Near or below the simulated amounts of Ni*, DFT's layers rebuild the face or react, so their saturation is unsure, and a real face may go on reacting."}, {"member": "NiSi(111)", "note": "None up to 923 K in rev-vdW-DF2, r²SCAN+rVV10 and optB88-vdW. The cycles already deposit from 398 K in rev-vdW-DF2 (solid C) and 423 K in optB88-vdW (solid C), and only the favouring of that solid keeps this from counting. How much of it would form wasn't calculated. At 375 to 450 °C in RPBE the deposit's ratio of Si to Ni is over an eighth off 1, so some or all of it is another silicide or the metal, though it counts as NiSi. Any metal from the precursor by itself grows at this compound face's rates, though it would soon cover the face, so such growth may be false. The precursor's carbon has no sink in the model's main runs, so any that stays shuts the face, and limits the growth by assumption. A lack of deposition by the precursor alone, or a window's upper end, is therefore no sign that it's stable. In the other limit, if its carbon can also become graphite with no barrier, which may be too easy, the precursor alone first goes on depositing at 650 °C in rev-vdW-DF2. Only bare C atoms and chains become graphite, so any other fragments can jam the face, and delay that by over 100 K. Each functional takes free Ni(tmeda)Cl2 at its own lowest spin, with 0 unpaired electrons in rev-vdW-DF2, but 2 in r²SCAN+rVV10 and 2 in RPBE. On the face they all began from rev-vdW-DF2's spin, so one that favours another may bind it too weakly, by up to several tenths of an eV. In rev-vdW-DF2 at 150 to 400 °C a dose converts or removes nearly all of the main solid in the one layer within reach, so with a deeper reach it might go on.", "RPBE": 648.0}, {"member": "NiSi₂(111)", "note": "None up to 923 K in RPBE. Any metal from the precursor by itself grows at this compound face's rates, though it would soon cover the face, so such growth may be false. The precursor's carbon has no sink in the model's main runs, so any that stays shuts the face, and limits the growth by assumption. A lack of deposition by the precursor alone, or a window's upper end, is therefore no sign that it's stable. In the other limit, if its carbon can also become graphite with no barrier, which may be too easy, the precursor alone first goes on depositing at 575 °C in rev-vdW-DF2. Only bare C atoms and chains become graphite, so any other fragments can jam the face, and delay that by over 100 K. Each functional takes free Ni(tmeda)Cl2 at its own lowest spin, with 0 unpaired electrons in rev-vdW-DF2, but 2 in r²SCAN+rVV10 and 2 in RPBE. On the face they all began from rev-vdW-DF2's spin, so one that favours another may bind it too weakly, by up to several tenths of an eV. In rev-vdW-DF2 at 150 to 400 °C a dose converts or removes nearly all of the main solid in the one layer within reach, so with a deeper reach it might go on. Near or below the simulated amounts of Ni* and Cl*, DFT's layers rebuild the face or react, so their saturation is unsure, and a real face may go on reacting.", "rev-vdW-DF2": 423.0, "r²SCAN+rVV10": 423.0, "optB88-vdW": 448.0}, {"member": "δ-Ni₂Si(100)", "note": "None up to 923 K in rev-vdW-DF2, r²SCAN+rVV10, optB88-vdW and RPBE. With shared crowding, 323 K. The cycles already deposit from 323 K in RPBE (solid C), and only the favouring of that solid keeps this from counting. How much of it would form wasn't calculated. Any metal from the precursor by itself grows at this compound face's rates, though it would soon cover the face, so such growth may be false. The precursor's carbon has no sink in the model's main runs, so any that stays shuts the face, and limits the growth by assumption. A lack of deposition by the precursor alone, or a window's upper end, is therefore no sign that it's stable. In the other limit, if its carbon can also become graphite with no barrier, which may be too easy, the precursor alone first goes on depositing at 350 °C in rev-vdW-DF2. Only bare C atoms and chains become graphite, so any other fragments can jam the face, and delay that by over 100 K. NiCl2 leaves as fast as its vapour pressure in the model allows at 350 to 375 °C in r²SCAN+rVV10. That rate is an upper bound, and the pressure can be several powers of ten off, so any etching, onset or end of growth there is unsure. Each functional takes free Ni(tmeda)Cl2 at its own lowest spin, with 0 unpaired electrons in rev-vdW-DF2, but 2 in r²SCAN+rVV10 and 2 in RPBE. On the face they all began from rev-vdW-DF2's spin, so one that favours another may bind it too weakly, by up to several tenths of an eV. In rev-vdW-DF2 at 150 to 400 °C a dose converts or removes nearly all of the main solid in the one layer within reach, so with a deeper reach it might go on. Near or below the simulated amounts of Si*, DFT's layers rebuild the face or react, so their saturation is unsure, and a real face may go on reacting."}]}, {"quantity": "the lowest temperature at which the precursor by itself goes on depositing its metal, or a carbide, nitride, oxide or phosphide of it, in K", "methods_and_checks": ["Our own mean-field simulations of thermal ALD on one face of the film, every 25 °C from 50 to 650 °C, with rate constants from plane-wave DFT: rev-vdW-DF2's structures and vibrations, and each functional's single points. Doses are 10 Pa of the precursor for 2 s and 100 Pa of each co-reactant for 10 s. optB88-vdW is close kin to rev-vdW-DF2, and RPBE has no dispersion, which can give a molecule a false barrier to landing. The model has only the film's own surface and buries free carbon only where a quantity says so, so it can miss the decomposition that ends a real window. It assumes that by-products never return, so that an uphill cycle can run, that a dose of Si or B limits itself, and that just one layer of a compound film can react in a cycle, and mixes freely. It also assumes that H and a co-reactant's own species don't crowd the precursor's, though in DFT's layers they do. Many windows rest on that, so a note gives rev-vdW-DF2's value with shared crowding where it differs. Each cycle has its own list of steps, whose choice can change a carbon-bearing precursor's growth hundreds of times, and decide whether there is any. A full layer can jam, since a step's products need their whole size in it, which can give a false lack of growth. Growth can be very sensitive to those sizes: making one residue 7% smaller cut one cycle's a hundredfold, and giving fragments that differ only in H their own sizes, in place of one, moved some onsets by over 200 K, in several functionals alike. Growth counts as the film's where it's near its composition, the precursor doesn't go on depositing with its residues, and no one foreign solid stays favoured, with over one atom a nm² of its foreign elements on the face, through all the doses (in unlimited growth, the precursor's) of the last cycle, or of most of the last ones where they swing. One usually is after some dose, so a real film may be impure. Growth doesn't count as self-limited where a longer dose of the precursor, or of a co-reactant with Al or Zn, was found to raise the deposit steeply, to several layers. All four functionals put every checked deposition from a halide, a carbonyl or RuO4 too far uphill, by about half of its enthalpy's mean size, so a lack of growth, or etching, may be false even where they agree. This model missed our pass mark against published processes (70% of each outcome right, and temperatures within 50 K, better than guessing their median and 75% in order). So did an earlier version, whose cases guided its changes. It ran at its own doses, on flat faces, and is fitted to no case, but wasn't built blind to any. Growth counted, self-limited or not, at any temperature that the paper tried, unless one foreign solid stayed favoured. The figures are rev-vdW-DF2's. Its new cases are too few for a pass. Of 6 processes that grew the metal, it grew it in 3, but all of those are just old cases with one more dose. In 6 that grew an oxide or a nitride, it grew no metal, but nothing else either. For 7 precursors, its temperatures of decomposition were a mean 219 K from the published ones (42% of the absolute temperature; +162 K with its sign), or 120 K (23%; +40 K) if their carbon can become graphite, against 85 K for guessing their median. Many of the published ones are only upper bounds, and one is disputed. On the old cases, which are no test of the changes, it grew the metal in 19 of the 24 that did (RPBE in 4, and rev-vdW-DF2 in 2 if every adsorbate crowds every other), and wrongly in 3 of the 11 that didn't. It was off by 78 K (16%; +58 K) in 18 lowest reported temperatures of growth, against 47 K for guessing, and by 267 K (50%; +255 K) in 8 of decomposition, or 126 K (24%; +37 K) with graphite, against 86 K. Temperatures outside 50 to 650 °C count as those ends, and without graphite 9 of the 15 precursors didn't decompose below 650 °C. Most of the processes that grew the metal burn the ligands of Ru, Rh or Ir, and none confirms the model's growth from a chloride, or of a silicide or an aluminide. The model also missed our pass mark on published processes for Co, Cu, Ni, Pt, W and four nitrides, with no silicide or aluminide among them. They were listed beforehand, but the model was then changed after runs on closely related cycles, and a few weren't calculated. In rev-vdW-DF2 it grew the metal in 13 of 15 that did (7 if every adsorbate crowds every other, and 4 in RPBE), though two of those were only a Cu precursor's own decomposition. The count stayed at 13 until more of nitrogen's steps were added, which made it 14, but that came after these results had been seen, so the gain is no test. It grew the metal in just 2 of 12 more that had been set aside as poorer tests. It grew a conducting nitride in 2 of 10 that did, and only from 450 °C. Of 28 that gave an oxide, another nitride or nothing, it wrongly grew the conductor in 11 (4 with that crowding), and nothing in 14. With O₂ or O₃ as the only co-reactant, all 12 processes of Co, Cu, Ni and W really gave oxides, but it gave the metal in 7. It was off by a mean 122 K (23% of the absolute temperature; +89 K with its sign) in 11 lowest reported temperatures of growth, most of all on the nitrides, against 79 K for guessing their median. In 11 temperatures of decomposition, many only bounds and none on Cu or Ni, it was off by 264 K (51%; +264 K), or 135 K (26%; +84 K) with graphite, against 66 K. Those figures count as 650 °C the 2 that didn't grow below that, and the 7 that didn't decompose (1 with graphite)."], "members": [{"member": "NiSi(010)", "note": "Any metal from the precursor by itself grows at this compound face's rates, though it would soon cover the face, so such growth may be false. The precursor's carbon has no sink in the model's main runs, so any that stays shuts the face, and limits the growth by assumption. A lack of deposition by the precursor alone, or a window's upper end, is therefore no sign that it's stable. Only bare C atoms and chains become graphite, so any other fragments can jam the face, and delay that by over 100 K. Each functional takes free Ni(tmeda)Cl2 at its own lowest spin, with 0 unpaired electrons in rev-vdW-DF2, but 2 in r²SCAN+rVV10 and 2 in RPBE. On the face they all began from rev-vdW-DF2's spin, so one that favours another may bind it too weakly, by up to several tenths of an eV. Near or below the simulated amounts of Ni*, DFT's layers rebuild the face or react, so their saturation is unsure, and a real face may go on reacting."}, {"member": "NiSi(111)", "note": "No temperature can be given in r²SCAN+rVV10 and RPBE. With shared crowding, 898 K. Any metal from the precursor by itself grows at this compound face's rates, though it would soon cover the face, so such growth may be false. The precursor's carbon has no sink in the model's main runs, so any that stays shuts the face, and limits the growth by assumption. A lack of deposition by the precursor alone, or a window's upper end, is therefore no sign that it's stable. In the other limit, if its carbon can also become graphite with no barrier, which may be too easy, the precursor alone first goes on depositing at 650 °C in rev-vdW-DF2. Only bare C atoms and chains become graphite, so any other fragments can jam the face, and delay that by over 100 K. Each functional takes free Ni(tmeda)Cl2 at its own lowest spin, with 0 unpaired electrons in rev-vdW-DF2, but 2 in r²SCAN+rVV10 and 2 in RPBE. On the face they all began from rev-vdW-DF2's spin, so one that favours another may bind it too weakly, by up to several tenths of an eV.", "rev-vdW-DF2": 923.0, "optB88-vdW": 873.0}, {"member": "NiSi₂(111)", "note": "With shared crowding, 898 K. Any metal from the precursor by itself grows at this compound face's rates, though it would soon cover the face, so such growth may be false. The precursor's carbon has no sink in the model's main runs, so any that stays shuts the face, and limits the growth by assumption. A lack of deposition by the precursor alone, or a window's upper end, is therefore no sign that it's stable. In the other limit, if its carbon can also become graphite with no barrier, which may be too easy, the precursor alone first goes on depositing at 575 °C in rev-vdW-DF2. Only bare C atoms and chains become graphite, so any other fragments can jam the face, and delay that by over 100 K. Each functional takes free Ni(tmeda)Cl2 at its own lowest spin, with 0 unpaired electrons in rev-vdW-DF2, but 2 in r²SCAN+rVV10 and 2 in RPBE. On the face they all began from rev-vdW-DF2's spin, so one that favours another may bind it too weakly, by up to several tenths of an eV. Near or below the simulated amounts of Ni* and Cl*, DFT's layers rebuild the face or react, so their saturation is unsure, and a real face may go on reacting.", "rev-vdW-DF2": 848.0, "r²SCAN+rVV10": 848.0, "optB88-vdW": 848.0, "RPBE": 723.0}, {"member": "δ-Ni₂Si(100)", "note": "With shared crowding, 673 K. Any metal from the precursor by itself grows at this compound face's rates, though it would soon cover the face, so such growth may be false. The precursor's carbon has no sink in the model's main runs, so any that stays shuts the face, and limits the growth by assumption. A lack of deposition by the precursor alone, or a window's upper end, is therefore no sign that it's stable. In the other limit, if its carbon can also become graphite with no barrier, which may be too easy, the precursor alone first goes on depositing at 350 °C in rev-vdW-DF2. Only bare C atoms and chains become graphite, so any other fragments can jam the face, and delay that by over 100 K. NiCl2 leaves as fast as its vapour pressure in the model allows at 350 to 375 °C in r²SCAN+rVV10. That rate is an upper bound, and the pressure can be several powers of ten off, so any etching, onset or end of growth there is unsure. Each functional takes free Ni(tmeda)Cl2 at its own lowest spin, with 0 unpaired electrons in rev-vdW-DF2, but 2 in r²SCAN+rVV10 and 2 in RPBE. On the face they all began from rev-vdW-DF2's spin, so one that favours another may bind it too weakly, by up to several tenths of an eV.", "rev-vdW-DF2": 623.0, "r²SCAN+rVV10": 723.0, "optB88-vdW": 673.0, "RPBE": 848.0}]}, {"quantity": "the lowest temperature at which one dose of the precursor by itself leaves a C atom a nm² in broken ligands, in K", "methods_and_checks": ["Our own mean-field simulations of thermal ALD on one face of the film, every 25 °C from 50 to 650 °C, with rate constants from plane-wave DFT: rev-vdW-DF2's structures and vibrations, and each functional's single points. Doses are 10 Pa of the precursor for 2 s and 100 Pa of each co-reactant for 10 s. optB88-vdW is close kin to rev-vdW-DF2, and RPBE has no dispersion, which can give a molecule a false barrier to landing. The model has only the film's own surface and buries free carbon only where a quantity says so, so it can miss the decomposition that ends a real window. It assumes that by-products never return, so that an uphill cycle can run, that a dose of Si or B limits itself, and that just one layer of a compound film can react in a cycle, and mixes freely. It also assumes that H and a co-reactant's own species don't crowd the precursor's, though in DFT's layers they do. Many windows rest on that, so a note gives rev-vdW-DF2's value with shared crowding where it differs. Each cycle has its own list of steps, whose choice can change a carbon-bearing precursor's growth hundreds of times, and decide whether there is any. A full layer can jam, since a step's products need their whole size in it, which can give a false lack of growth. Growth can be very sensitive to those sizes: making one residue 7% smaller cut one cycle's a hundredfold, and giving fragments that differ only in H their own sizes, in place of one, moved some onsets by over 200 K, in several functionals alike. Growth counts as the film's where it's near its composition, the precursor doesn't go on depositing with its residues, and no one foreign solid stays favoured, with over one atom a nm² of its foreign elements on the face, through all the doses (in unlimited growth, the precursor's) of the last cycle, or of most of the last ones where they swing. One usually is after some dose, so a real film may be impure. Growth doesn't count as self-limited where a longer dose of the precursor, or of a co-reactant with Al or Zn, was found to raise the deposit steeply, to several layers. All four functionals put every checked deposition from a halide, a carbonyl or RuO4 too far uphill, by about half of its enthalpy's mean size, so a lack of growth, or etching, may be false even where they agree. This model missed our pass mark against published processes (70% of each outcome right, and temperatures within 50 K, better than guessing their median and 75% in order). So did an earlier version, whose cases guided its changes. It ran at its own doses, on flat faces, and is fitted to no case, but wasn't built blind to any. Growth counted, self-limited or not, at any temperature that the paper tried, unless one foreign solid stayed favoured. The figures are rev-vdW-DF2's. Its new cases are too few for a pass. Of 6 processes that grew the metal, it grew it in 3, but all of those are just old cases with one more dose. In 6 that grew an oxide or a nitride, it grew no metal, but nothing else either. For 7 precursors, its temperatures of decomposition were a mean 219 K from the published ones (42% of the absolute temperature; +162 K with its sign), or 120 K (23%; +40 K) if their carbon can become graphite, against 85 K for guessing their median. Many of the published ones are only upper bounds, and one is disputed. On the old cases, which are no test of the changes, it grew the metal in 19 of the 24 that did (RPBE in 4, and rev-vdW-DF2 in 2 if every adsorbate crowds every other), and wrongly in 3 of the 11 that didn't. It was off by 78 K (16%; +58 K) in 18 lowest reported temperatures of growth, against 47 K for guessing, and by 267 K (50%; +255 K) in 8 of decomposition, or 126 K (24%; +37 K) with graphite, against 86 K. Temperatures outside 50 to 650 °C count as those ends, and without graphite 9 of the 15 precursors didn't decompose below 650 °C. Most of the processes that grew the metal burn the ligands of Ru, Rh or Ir, and none confirms the model's growth from a chloride, or of a silicide or an aluminide. The model also missed our pass mark on published processes for Co, Cu, Ni, Pt, W and four nitrides, with no silicide or aluminide among them. They were listed beforehand, but the model was then changed after runs on closely related cycles, and a few weren't calculated. In rev-vdW-DF2 it grew the metal in 13 of 15 that did (7 if every adsorbate crowds every other, and 4 in RPBE), though two of those were only a Cu precursor's own decomposition. The count stayed at 13 until more of nitrogen's steps were added, which made it 14, but that came after these results had been seen, so the gain is no test. It grew the metal in just 2 of 12 more that had been set aside as poorer tests. It grew a conducting nitride in 2 of 10 that did, and only from 450 °C. Of 28 that gave an oxide, another nitride or nothing, it wrongly grew the conductor in 11 (4 with that crowding), and nothing in 14. With O₂ or O₃ as the only co-reactant, all 12 processes of Co, Cu, Ni and W really gave oxides, but it gave the metal in 7. It was off by a mean 122 K (23% of the absolute temperature; +89 K with its sign) in 11 lowest reported temperatures of growth, most of all on the nitrides, against 79 K for guessing their median. In 11 temperatures of decomposition, many only bounds and none on Cu or Ni, it was off by 264 K (51%; +264 K), or 135 K (26%; +84 K) with graphite, against 66 K. Those figures count as 650 °C the 2 that didn't grow below that, and the 7 that didn't decompose (1 with graphite)."], "members": [{"member": "NiSi(010)", "note": "None up to 923 K in rev-vdW-DF2 and RPBE. Any metal from the precursor by itself grows at this compound face's rates, though it would soon cover the face, so such growth may be false. The precursor's carbon has no sink in the model's main runs, so any that stays shuts the face, and limits the growth by assumption. A lack of deposition by the precursor alone, or a window's upper end, is therefore no sign that it's stable. Only bare C atoms and chains become graphite, so any other fragments can jam the face, and delay that by over 100 K. Each functional takes free Ni(tmeda)Cl2 at its own lowest spin, with 0 unpaired electrons in rev-vdW-DF2, but 2 in r²SCAN+rVV10 and 2 in RPBE. On the face they all began from rev-vdW-DF2's spin, so one that favours another may bind it too weakly, by up to several tenths of an eV. Near or below the simulated amounts of Ni*, DFT's layers rebuild the face or react, so their saturation is unsure, and a real face may go on reacting.", "optB88-vdW": 723.0}, {"member": "NiSi(111)", "note": "None up to 923 K in rev-vdW-DF2, r²SCAN+rVV10, optB88-vdW and RPBE. Any metal from the precursor by itself grows at this compound face's rates, though it would soon cover the face, so such growth may be false. The precursor's carbon has no sink in the model's main runs, so any that stays shuts the face, and limits the growth by assumption. A lack of deposition by the precursor alone, or a window's upper end, is therefore no sign that it's stable. In the other limit, if its carbon can also become graphite with no barrier, which may be too easy, the precursor alone first goes on depositing at 650 °C in rev-vdW-DF2. Only bare C atoms and chains become graphite, so any other fragments can jam the face, and delay that by over 100 K. Each functional takes free Ni(tmeda)Cl2 at its own lowest spin, with 0 unpaired electrons in rev-vdW-DF2, but 2 in r²SCAN+rVV10 and 2 in RPBE. On the face they all began from rev-vdW-DF2's spin, so one that favours another may bind it too weakly, by up to several tenths of an eV."}, {"member": "NiSi₂(111)", "note": "None up to 923 K in rev-vdW-DF2, r²SCAN+rVV10 and optB88-vdW. Any metal from the precursor by itself grows at this compound face's rates, though it would soon cover the face, so such growth may be false. The precursor's carbon has no sink in the model's main runs, so any that stays shuts the face, and limits the growth by assumption. A lack of deposition by the precursor alone, or a window's upper end, is therefore no sign that it's stable. In the other limit, if its carbon can also become graphite with no barrier, which may be too easy, the precursor alone first goes on depositing at 575 °C in rev-vdW-DF2. Only bare C atoms and chains become graphite, so any other fragments can jam the face, and delay that by over 100 K. Each functional takes free Ni(tmeda)Cl2 at its own lowest spin, with 0 unpaired electrons in rev-vdW-DF2, but 2 in r²SCAN+rVV10 and 2 in RPBE. On the face they all began from rev-vdW-DF2's spin, so one that favours another may bind it too weakly, by up to several tenths of an eV. Near or below the simulated amounts of Ni* and Cl*, DFT's layers rebuild the face or react, so their saturation is unsure, and a real face may go on reacting.", "RPBE": 923.0}, {"member": "δ-Ni₂Si(100)", "note": "None up to 923 K in RPBE. Any metal from the precursor by itself grows at this compound face's rates, though it would soon cover the face, so such growth may be false. The precursor's carbon has no sink in the model's main runs, so any that stays shuts the face, and limits the growth by assumption. A lack of deposition by the precursor alone, or a window's upper end, is therefore no sign that it's stable. In the other limit, if its carbon can also become graphite with no barrier, which may be too easy, the precursor alone first goes on depositing at 350 °C in rev-vdW-DF2. Only bare C atoms and chains become graphite, so any other fragments can jam the face, and delay that by over 100 K. NiCl2 leaves as fast as its vapour pressure in the model allows at 350 to 375 °C in r²SCAN+rVV10. That rate is an upper bound, and the pressure can be several powers of ten off, so any etching, onset or end of growth there is unsure. Each functional takes free Ni(tmeda)Cl2 at its own lowest spin, with 0 unpaired electrons in rev-vdW-DF2, but 2 in r²SCAN+rVV10 and 2 in RPBE. On the face they all began from rev-vdW-DF2's spin, so one that favours another may bind it too weakly, by up to several tenths of an eV.", "r²SCAN+rVV10": 598.0, "optB88-vdW": 648.0}]}, {"quantity": "the lowest temperature at which the precursor by itself goes on depositing if its carbon can also become graphite with no barrier, in K", "methods_and_checks": ["Our own mean-field simulations of thermal ALD on one face of the film, every 25 °C from 50 to 650 °C, with rate constants from plane-wave DFT: rev-vdW-DF2's structures and vibrations, and each functional's single points. Doses are 10 Pa of the precursor for 2 s and 100 Pa of each co-reactant for 10 s. optB88-vdW is close kin to rev-vdW-DF2, and RPBE has no dispersion, which can give a molecule a false barrier to landing. The model has only the film's own surface and buries free carbon only where a quantity says so, so it can miss the decomposition that ends a real window. It assumes that by-products never return, so that an uphill cycle can run, that a dose of Si or B limits itself, and that just one layer of a compound film can react in a cycle, and mixes freely. It also assumes that H and a co-reactant's own species don't crowd the precursor's, though in DFT's layers they do. Many windows rest on that, so a note gives rev-vdW-DF2's value with shared crowding where it differs. Each cycle has its own list of steps, whose choice can change a carbon-bearing precursor's growth hundreds of times, and decide whether there is any. A full layer can jam, since a step's products need their whole size in it, which can give a false lack of growth. Growth can be very sensitive to those sizes: making one residue 7% smaller cut one cycle's a hundredfold, and giving fragments that differ only in H their own sizes, in place of one, moved some onsets by over 200 K, in several functionals alike. Growth counts as the film's where it's near its composition, the precursor doesn't go on depositing with its residues, and no one foreign solid stays favoured, with over one atom a nm² of its foreign elements on the face, through all the doses (in unlimited growth, the precursor's) of the last cycle, or of most of the last ones where they swing. One usually is after some dose, so a real film may be impure. Growth doesn't count as self-limited where a longer dose of the precursor, or of a co-reactant with Al or Zn, was found to raise the deposit steeply, to several layers. All four functionals put every checked deposition from a halide, a carbonyl or RuO4 too far uphill, by about half of its enthalpy's mean size, so a lack of growth, or etching, may be false even where they agree. This model missed our pass mark against published processes (70% of each outcome right, and temperatures within 50 K, better than guessing their median and 75% in order). So did an earlier version, whose cases guided its changes. It ran at its own doses, on flat faces, and is fitted to no case, but wasn't built blind to any. Growth counted, self-limited or not, at any temperature that the paper tried, unless one foreign solid stayed favoured. The figures are rev-vdW-DF2's. Its new cases are too few for a pass. Of 6 processes that grew the metal, it grew it in 3, but all of those are just old cases with one more dose. In 6 that grew an oxide or a nitride, it grew no metal, but nothing else either. For 7 precursors, its temperatures of decomposition were a mean 219 K from the published ones (42% of the absolute temperature; +162 K with its sign), or 120 K (23%; +40 K) if their carbon can become graphite, against 85 K for guessing their median. Many of the published ones are only upper bounds, and one is disputed. On the old cases, which are no test of the changes, it grew the metal in 19 of the 24 that did (RPBE in 4, and rev-vdW-DF2 in 2 if every adsorbate crowds every other), and wrongly in 3 of the 11 that didn't. It was off by 78 K (16%; +58 K) in 18 lowest reported temperatures of growth, against 47 K for guessing, and by 267 K (50%; +255 K) in 8 of decomposition, or 126 K (24%; +37 K) with graphite, against 86 K. Temperatures outside 50 to 650 °C count as those ends, and without graphite 9 of the 15 precursors didn't decompose below 650 °C. Most of the processes that grew the metal burn the ligands of Ru, Rh or Ir, and none confirms the model's growth from a chloride, or of a silicide or an aluminide. The model also missed our pass mark on published processes for Co, Cu, Ni, Pt, W and four nitrides, with no silicide or aluminide among them. They were listed beforehand, but the model was then changed after runs on closely related cycles, and a few weren't calculated. In rev-vdW-DF2 it grew the metal in 13 of 15 that did (7 if every adsorbate crowds every other, and 4 in RPBE), though two of those were only a Cu precursor's own decomposition. The count stayed at 13 until more of nitrogen's steps were added, which made it 14, but that came after these results had been seen, so the gain is no test. It grew the metal in just 2 of 12 more that had been set aside as poorer tests. It grew a conducting nitride in 2 of 10 that did, and only from 450 °C. Of 28 that gave an oxide, another nitride or nothing, it wrongly grew the conductor in 11 (4 with that crowding), and nothing in 14. With O₂ or O₃ as the only co-reactant, all 12 processes of Co, Cu, Ni and W really gave oxides, but it gave the metal in 7. It was off by a mean 122 K (23% of the absolute temperature; +89 K with its sign) in 11 lowest reported temperatures of growth, most of all on the nitrides, against 79 K for guessing their median. In 11 temperatures of decomposition, many only bounds and none on Cu or Ni, it was off by 264 K (51%; +264 K), or 135 K (26%; +84 K) with graphite, against 66 K. Those figures count as 650 °C the 2 that didn't grow below that, and the 7 that didn't decompose (1 with graphite)."], "members": [{"member": "NiSi(010)", "note": "Any metal from the precursor by itself grows at this compound face's rates, though it would soon cover the face, so such growth may be false. The precursor's carbon has no sink in the model's main runs, so any that stays shuts the face, and limits the growth by assumption. A lack of deposition by the precursor alone, or a window's upper end, is therefore no sign that it's stable. Only bare C atoms and chains become graphite, so any other fragments can jam the face, and delay that by over 100 K. Each functional takes free Ni(tmeda)Cl2 at its own lowest spin, with 0 unpaired electrons in rev-vdW-DF2, but 2 in r²SCAN+rVV10 and 2 in RPBE. On the face they all began from rev-vdW-DF2's spin, so one that favours another may bind it too weakly, by up to several tenths of an eV. Near or below the simulated amounts of Ni*, DFT's layers rebuild the face or react, so their saturation is unsure, and a real face may go on reacting."}, {"member": "NiSi(111)", "note": "No temperature can be given in r²SCAN+rVV10. With shared crowding, 898 K. Any metal from the precursor by itself grows at this compound face's rates, though it would soon cover the face, so such growth may be false. The precursor's carbon has no sink in the model's main runs, so any that stays shuts the face, and limits the growth by assumption. A lack of deposition by the precursor alone, or a window's upper end, is therefore no sign that it's stable. In the other limit, if its carbon can also become graphite with no barrier, which may be too easy, the precursor alone first goes on depositing at 650 °C in rev-vdW-DF2. Only bare C atoms and chains become graphite, so any other fragments can jam the face, and delay that by over 100 K. Each functional takes free Ni(tmeda)Cl2 at its own lowest spin, with 0 unpaired electrons in rev-vdW-DF2, but 2 in r²SCAN+rVV10 and 2 in RPBE. On the face they all began from rev-vdW-DF2's spin, so one that favours another may bind it too weakly, by up to several tenths of an eV.", "rev-vdW-DF2": 923.0, "optB88-vdW": 898.0, "RPBE": 848.0}, {"member": "NiSi₂(111)", "note": "With shared crowding, 898 K. Any metal from the precursor by itself grows at this compound face's rates, though it would soon cover the face, so such growth may be false. The precursor's carbon has no sink in the model's main runs, so any that stays shuts the face, and limits the growth by assumption. A lack of deposition by the precursor alone, or a window's upper end, is therefore no sign that it's stable. In the other limit, if its carbon can also become graphite with no barrier, which may be too easy, the precursor alone first goes on depositing at 575 °C in rev-vdW-DF2. Only bare C atoms and chains become graphite, so any other fragments can jam the face, and delay that by over 100 K. Each functional takes free Ni(tmeda)Cl2 at its own lowest spin, with 0 unpaired electrons in rev-vdW-DF2, but 2 in r²SCAN+rVV10 and 2 in RPBE. On the face they all began from rev-vdW-DF2's spin, so one that favours another may bind it too weakly, by up to several tenths of an eV. Near or below the simulated amounts of Ni* and Cl*, DFT's layers rebuild the face or react, so their saturation is unsure, and a real face may go on reacting.", "rev-vdW-DF2": 848.0, "r²SCAN+rVV10": 848.0, "optB88-vdW": 848.0, "RPBE": 723.0}, {"member": "δ-Ni₂Si(100)", "note": "With shared crowding, 673 K. Any metal from the precursor by itself grows at this compound face's rates, though it would soon cover the face, so such growth may be false. The precursor's carbon has no sink in the model's main runs, so any that stays shuts the face, and limits the growth by assumption. A lack of deposition by the precursor alone, or a window's upper end, is therefore no sign that it's stable. In the other limit, if its carbon can also become graphite with no barrier, which may be too easy, the precursor alone first goes on depositing at 350 °C in rev-vdW-DF2. Only bare C atoms and chains become graphite, so any other fragments can jam the face, and delay that by over 100 K. NiCl2 leaves as fast as its vapour pressure in the model allows at 350 to 375 °C in r²SCAN+rVV10. That rate is an upper bound, and the pressure can be several powers of ten off, so any etching, onset or end of growth there is unsure. Each functional takes free Ni(tmeda)Cl2 at its own lowest spin, with 0 unpaired electrons in rev-vdW-DF2, but 2 in r²SCAN+rVV10 and 2 in RPBE. On the face they all began from rev-vdW-DF2's spin, so one that favours another may bind it too weakly, by up to several tenths of an eV.", "rev-vdW-DF2": 623.0, "r²SCAN+rVV10": 723.0, "optB88-vdW": 673.0, "RPBE": 848.0}]}, {"quantity": "the width of the film's window of self-limited growth up to 400 °C, in K (25 for each temperature in it)", "methods_and_checks": ["Our own mean-field simulations of thermal ALD on one face of the film, every 25 °C from 50 to 650 °C, with rate constants from plane-wave DFT: rev-vdW-DF2's structures and vibrations, and each functional's single points. Doses are 10 Pa of the precursor for 2 s and 100 Pa of each co-reactant for 10 s. optB88-vdW is close kin to rev-vdW-DF2, and RPBE has no dispersion, which can give a molecule a false barrier to landing. The model has only the film's own surface and buries free carbon only where a quantity says so, so it can miss the decomposition that ends a real window. It assumes that by-products never return, so that an uphill cycle can run, that a dose of Si or B limits itself, and that just one layer of a compound film can react in a cycle, and mixes freely. It also assumes that H and a co-reactant's own species don't crowd the precursor's, though in DFT's layers they do. Many windows rest on that, so a note gives rev-vdW-DF2's value with shared crowding where it differs. Each cycle has its own list of steps, whose choice can change a carbon-bearing precursor's growth hundreds of times, and decide whether there is any. A full layer can jam, since a step's products need their whole size in it, which can give a false lack of growth. Growth can be very sensitive to those sizes: making one residue 7% smaller cut one cycle's a hundredfold, and giving fragments that differ only in H their own sizes, in place of one, moved some onsets by over 200 K, in several functionals alike. Growth counts as the film's where it's near its composition, the precursor doesn't go on depositing with its residues, and no one foreign solid stays favoured, with over one atom a nm² of its foreign elements on the face, through all the doses (in unlimited growth, the precursor's) of the last cycle, or of most of the last ones where they swing. One usually is after some dose, so a real film may be impure. Growth doesn't count as self-limited where a longer dose of the precursor, or of a co-reactant with Al or Zn, was found to raise the deposit steeply, to several layers. All four functionals put every checked deposition from a halide, a carbonyl or RuO4 too far uphill, by about half of its enthalpy's mean size, so a lack of growth, or etching, may be false even where they agree. This model missed our pass mark against published processes (70% of each outcome right, and temperatures within 50 K, better than guessing their median and 75% in order). So did an earlier version, whose cases guided its changes. It ran at its own doses, on flat faces, and is fitted to no case, but wasn't built blind to any. Growth counted, self-limited or not, at any temperature that the paper tried, unless one foreign solid stayed favoured. The figures are rev-vdW-DF2's. Its new cases are too few for a pass. Of 6 processes that grew the metal, it grew it in 3, but all of those are just old cases with one more dose. In 6 that grew an oxide or a nitride, it grew no metal, but nothing else either. For 7 precursors, its temperatures of decomposition were a mean 219 K from the published ones (42% of the absolute temperature; +162 K with its sign), or 120 K (23%; +40 K) if their carbon can become graphite, against 85 K for guessing their median. Many of the published ones are only upper bounds, and one is disputed. On the old cases, which are no test of the changes, it grew the metal in 19 of the 24 that did (RPBE in 4, and rev-vdW-DF2 in 2 if every adsorbate crowds every other), and wrongly in 3 of the 11 that didn't. It was off by 78 K (16%; +58 K) in 18 lowest reported temperatures of growth, against 47 K for guessing, and by 267 K (50%; +255 K) in 8 of decomposition, or 126 K (24%; +37 K) with graphite, against 86 K. Temperatures outside 50 to 650 °C count as those ends, and without graphite 9 of the 15 precursors didn't decompose below 650 °C. Most of the processes that grew the metal burn the ligands of Ru, Rh or Ir, and none confirms the model's growth from a chloride, or of a silicide or an aluminide. The model also missed our pass mark on published processes for Co, Cu, Ni, Pt, W and four nitrides, with no silicide or aluminide among them. They were listed beforehand, but the model was then changed after runs on closely related cycles, and a few weren't calculated. In rev-vdW-DF2 it grew the metal in 13 of 15 that did (7 if every adsorbate crowds every other, and 4 in RPBE), though two of those were only a Cu precursor's own decomposition. The count stayed at 13 until more of nitrogen's steps were added, which made it 14, but that came after these results had been seen, so the gain is no test. It grew the metal in just 2 of 12 more that had been set aside as poorer tests. It grew a conducting nitride in 2 of 10 that did, and only from 450 °C. Of 28 that gave an oxide, another nitride or nothing, it wrongly grew the conductor in 11 (4 with that crowding), and nothing in 14. With O₂ or O₃ as the only co-reactant, all 12 processes of Co, Cu, Ni and W really gave oxides, but it gave the metal in 7. It was off by a mean 122 K (23% of the absolute temperature; +89 K with its sign) in 11 lowest reported temperatures of growth, most of all on the nitrides, against 79 K for guessing their median. In 11 temperatures of decomposition, many only bounds and none on Cu or Ni, it was off by 264 K (51%; +264 K), or 135 K (26%; +84 K) with graphite, against 66 K. Those figures count as 650 °C the 2 that didn't grow below that, and the 7 that didn't decompose (1 with graphite)."], "members": [{"member": "NiSi(010)", "note": "Any metal from the precursor by itself grows at this compound face's rates, though it would soon cover the face, so such growth may be false. The precursor's carbon has no sink in the model's main runs, so any that stays shuts the face, and limits the growth by assumption. A lack of deposition by the precursor alone, or a window's upper end, is therefore no sign that it's stable. Only bare C atoms and chains become graphite, so any other fragments can jam the face, and delay that by over 100 K. Each functional takes free Ni(tmeda)Cl2 at its own lowest spin, with 0 unpaired electrons in rev-vdW-DF2, but 2 in r²SCAN+rVV10 and 2 in RPBE. On the face they all began from rev-vdW-DF2's spin, so one that favours another may bind it too weakly, by up to several tenths of an eV. At 75 °C in rev-vdW-DF2 the cycles don't settle, but swing, and their mean is given. Such swings need the model's uniform layer, and may not be real. In rev-vdW-DF2 at 75 to 400 °C a dose converts or removes nearly all of the main solid in the one layer within reach, so with a deeper reach it might go on. Near or below the simulated amounts of Ni*, DFT's layers rebuild the face or react, so their saturation is unsure, and a real face may go on reacting.", "rev-vdW-DF2": 0.0, "r²SCAN+rVV10": 0.0, "optB88-vdW": 0.0}, {"member": "NiSi(111)", "note": "At 375 to 450 °C in RPBE the deposit's ratio of Si to Ni is over an eighth off 1, so some or all of it is another silicide or the metal, though it counts as NiSi. Any metal from the precursor by itself grows at this compound face's rates, though it would soon cover the face, so such growth may be false. The precursor's carbon has no sink in the model's main runs, so any that stays shuts the face, and limits the growth by assumption. A lack of deposition by the precursor alone, or a window's upper end, is therefore no sign that it's stable. In the other limit, if its carbon can also become graphite with no barrier, which may be too easy, the precursor alone first goes on depositing at 650 °C in rev-vdW-DF2. Only bare C atoms and chains become graphite, so any other fragments can jam the face, and delay that by over 100 K. Each functional takes free Ni(tmeda)Cl2 at its own lowest spin, with 0 unpaired electrons in rev-vdW-DF2, but 2 in r²SCAN+rVV10 and 2 in RPBE. On the face they all began from rev-vdW-DF2's spin, so one that favours another may bind it too weakly, by up to several tenths of an eV. In rev-vdW-DF2 at 150 to 400 °C a dose converts or removes nearly all of the main solid in the one layer within reach, so with a deeper reach it might go on.", "rev-vdW-DF2": 0.0, "r²SCAN+rVV10": 0.0, "optB88-vdW": 0.0}, {"member": "NiSi₂(111)", "note": "With shared crowding, 175 K. Any metal from the precursor by itself grows at this compound face's rates, though it would soon cover the face, so such growth may be false. The precursor's carbon has no sink in the model's main runs, so any that stays shuts the face, and limits the growth by assumption. A lack of deposition by the precursor alone, or a window's upper end, is therefore no sign that it's stable. In the other limit, if its carbon can also become graphite with no barrier, which may be too easy, the precursor alone first goes on depositing at 575 °C in rev-vdW-DF2. Only bare C atoms and chains become graphite, so any other fragments can jam the face, and delay that by over 100 K. Each functional takes free Ni(tmeda)Cl2 at its own lowest spin, with 0 unpaired electrons in rev-vdW-DF2, but 2 in r²SCAN+rVV10 and 2 in RPBE. On the face they all began from rev-vdW-DF2's spin, so one that favours another may bind it too weakly, by up to several tenths of an eV. In rev-vdW-DF2 at 150 to 400 °C a dose converts or removes nearly all of the main solid in the one layer within reach, so with a deeper reach it might go on. Near or below the simulated amounts of Ni* and Cl*, DFT's layers rebuild the face or react, so their saturation is unsure, and a real face may go on reacting.", "optB88-vdW": 250.0, "RPBE": 0.0}, {"member": "δ-Ni₂Si(100)", "note": "With shared crowding, 25 K. Any metal from the precursor by itself grows at this compound face's rates, though it would soon cover the face, so such growth may be false. The precursor's carbon has no sink in the model's main runs, so any that stays shuts the face, and limits the growth by assumption. A lack of deposition by the precursor alone, or a window's upper end, is therefore no sign that it's stable. In the other limit, if its carbon can also become graphite with no barrier, which may be too easy, the precursor alone first goes on depositing at 350 °C in rev-vdW-DF2. Only bare C atoms and chains become graphite, so any other fragments can jam the face, and delay that by over 100 K. NiCl2 leaves as fast as its vapour pressure in the model allows at 350 to 375 °C in r²SCAN+rVV10. That rate is an upper bound, and the pressure can be several powers of ten off, so any etching, onset or end of growth there is unsure. Each functional takes free Ni(tmeda)Cl2 at its own lowest spin, with 0 unpaired electrons in rev-vdW-DF2, but 2 in r²SCAN+rVV10 and 2 in RPBE. On the face they all began from rev-vdW-DF2's spin, so one that favours another may bind it too weakly, by up to several tenths of an eV. In rev-vdW-DF2 at 150 to 400 °C a dose converts or removes nearly all of the main solid in the one layer within reach, so with a deeper reach it might go on. Near or below the simulated amounts of Si*, DFT's layers rebuild the face or react, so their saturation is unsure, and a real face may go on reacting.", "rev-vdW-DF2": 0.0, "r²SCAN+rVV10": 0.0, "optB88-vdW": 0.0, "RPBE": 0.0}]}]}